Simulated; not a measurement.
{"reaction": "Ga(CH3)3 + SiCl(CH3)3 → Ga(CH3)2Cl + Si(CH3)4", "what": "Exchange of ligands in the gas: CH3 on Ga changes places with Cl on the Si of SiCl(CH3)3.", "about": "One reaction of two uncharged molecules in the gas. The first is a precursor for atomic layer or chemical vapour deposition, a fragment of one or the product of its earlier exchanges, and the other a co-reactant, etchant, by-product or radical that it may meet. Such reactions run where doses overlap, and are only analogues of those on a surface. The reaction was listed by rule, so the same pair may react faster in another way, and its molecules may never have been made. Each is taken as a monomer, though some, such as BH3 and many of Al's, dimerise. Formulas show which atoms are joined, and no multiple bonds.", "method": {"program": "PySCF 2.15.1, in Gaussian basis sets with density fitting. Elements beyond Kr have scalar-relativistic core potentials, and lighter ones no relativity.", "search": "The learned potential OrbMol-v2 searched each molecule's shapes, conformers and spins. It sought the path from random guesses with the bonds half made, and by drawing the free molecules together, and followed each saddle down on both sides. Isomers of one complex are taken to interconvert freely.", "structures": "The lowest few forms of each molecule and the lowest path's saddles were relaxed in ωB97X-D3(BJ), in def2-TZVP with def2-SVP on C and H. So were that path's intermediates, and the reactants' complex and the deepest one where the potential binds them by over 34 kJ/mol, in one whole spin. That functional also gave the harmonic vibrations (by finite differences), the dipoles, the Mayer bond orders and the Hirshfeld charges, whose free atoms are spherical, spin-restricted Hartree–Fock ones.", "energies": "Single points on those structures in def2-TZVPD, with no counterpoise correction. ωB97M-V is the main method, and each molecule has the spin that is lowest in it. Open shells are unrestricted, and so is a singlet saddle, pair's complex or molecule with a partly filled d shell, where ωB97X-D3(BJ) finds that lower. Those states were tested for stability only in that functional, from which the others start. The d⁰ molecules of Cr, Ru and Os were tested too, unless a doubt says otherwise, but are taken as open shells only where all four functionals prefer that by 8 kJ/mol or more, since exact exchange favours it. Other singlet molecules are restricted and untested. r²SCAN has no exact exchange, and usually puts barriers too low. Spin–orbit coupling is left out, but for the levels of free O, OH and halogen atoms, which are from separate first-order PBE0 runs in our DFT code.", "CCSD(T)": "On restricted Hartree–Fock orbitals with a frozen core, in def2-TZVPP, plus MP2's change on going to def2-QZVPP. It isn't extrapolated to a complete basis. Transition metals' outer s and p shells, and the d shells of Ga to Br and In to I, are correlated in these valence bases with no counterpoise correction, which overbinds their saddles and complexes (by up to 26 kJ/mol, or 39%, in a few tests in MP2).", "thermal_terms": "Ideal gases at 1 bar, of rigid rotors with unscaled harmonic vibrations, each in one conformer. The entropy of modes under about 100 cm⁻¹ is damped by Grimme's formula. All the methods share these terms.", "rates": "Transition-state theory from the free reactants over each saddle, with Eckart's tunnelling. That is in series with their meeting, as hard spheres 5 Å across, and with the products' parting, by detailed balance with such a meeting (or for a single product, with its falling apart at kT/h). They're forward rates, in the limit of high pressure, with any complex in a steady state. An error of 10 kJ/mol changes one eightfold at 300 °C. The shared entropies' error can be tenfold too, and isn't in the spread."}, "known_errors": ["Against measurements on small molecules, ωB97M-V missed three of our five marks. Its reaction enthalpies are off by 7 kJ/mol on average (8%) in 27 cases with no transition metal, which passed, and by 20 (24%) in 14 with one, which missed. Its 16 rates of abstraction are off threefold on average, which passed. Its 12 other rates are off twentyfold, and their changes between like cases by 106%, which missed. The worst are its only two of transition metals: Ti(NMe2)4 with NH3 is ten million times too slow, for no known reason, and Fe(CO)4 with H2, which changes spin, 20,000 times too fast. Its 20 activation energies are off by 7 kJ/mol (42%), which missed. In that order CCSD(T), which lacks that Ti case, is off by 6%, 16%, elevenfold, eightfold and 21%. Four more cases have no calculated rate. Nearly all the rates are of silanes and germanes, and none is of Mo, W, Ru, Rh or Ir, nor of an exchange between centres, a silylation, an addition to an oxo or a transfer of O.", "In 47 random cases with a rate, most of them small, a separate search from other random starts gave one over ten times higher in 1 (2%), by 300,000 times, and over ten times lower in 2.", "DFT refines only the potential's lowest saddle for a stage, unless that fails. "], "molecules": {"Ga(CH3)3": {"spin": "singlet", "reacting_bonds": ["Ga–C 1.97 Å, order 1.03"], "charges_e": ["Ga +0.52"], "dipole_D": 0.0, "symmetry_number": 6}, "SiCl(CH3)3": {"spin": "singlet", "reacting_bonds": ["Si–Cl 2.08 Å, order 1.09"], "charges_e": ["Si +0.39"], "dipole_D": 2.32, "symmetry_number": 3}, "Ga(CH3)2Cl": {"spin": "singlet", "reacting_bonds": ["Ga–Cl 2.17 Å, order 1.04"], "charges_e": ["Ga +0.53"], "dipole_D": 2.94, "symmetry_number": 2}, "Si(CH3)4": {"spin": "singlet", "reacting_bonds": ["Si–C 1.88 Å, order 1.12"], "charges_e": ["Si +0.39"], "dipole_D": 0.0, "symmetry_number": 12}}, "reaction_enthalpy_at_298_K_kJ_mol": {"ωB97M-V": -37.1, "PW6B95-D3(BJ)": -39.1, "PBE0-D3(BJ)": -39.0, "r²SCAN-D4": -39.7, "CCSD(T)": -36.1, "range": "3.6 kJ/mol, 9% of their mean size", "signs": "agree"}, "of_which_zero_point_kJ_mol": 3.3, "reaction_entropy_at_298_K_J_mol_K": -13.9, "ωB97M-V_reaction_free_energy_at_1_bar_kJ_mol": {"100 °C": -32.2, "200 °C": -31.3, "300 °C": -30.4, "400 °C": -29.5}, "paths": [{"whole_spin": "singlet", "tries": 128, "path": "The lowest found. A lower one may exist.", "stages": [{"saddle_between": "the reactants' complex and the products' complex, by descents on the potential, whose saddle is like this one", "imaginary_mode_cm-1": "238i", "enthalpy_over_the_free_reactants_at_298_K_kJ_mol": {"ωB97M-V": 123.6, "PW6B95-D3(BJ)": 119.3, "PBE0-D3(BJ)": 121.1, "r²SCAN-D4": 119.3, "range": "4.3 kJ/mol, 4% of their mean size", "signs": "agree"}, "of_which_zero_point_kJ_mol": 9.4, "entropy_at_298_K_J_mol_K": -188.7, "parting": ["Ga–C 2.09 Å, order 0.66", "Si–Cl 2.46 Å, order 0.54"], "forming": ["Ga–Cl 2.35 Å, order 0.52", "Si–C 2.47 Å, order 0.41"], "other_bonds_between_the_two": ["Ga–Si 2.89 Å, order 0.13"], "charge_on_the_first_reactants_atoms_e": -0.03, "structure_Å": "Ga 0.00 0.00 0.00; C -0.98 -0.80 1.51; H -0.65 -0.36 2.46; H -0.80 -1.88 1.56; H -2.06 -0.63 1.41; C -0.56 2.01 -0.07; H 0.20 2.53 0.53; H -0.94 2.75 -0.79; H -1.45 1.80 0.55; C 1.89 -0.50 -0.33; H 2.39 -0.58 0.65; H 1.93 -1.48 -0.81; H 2.47 0.21 -0.94; C 1.42 2.85 -1.95; H 1.02 3.75 -1.46; H 1.90 3.16 -2.89; H 2.20 2.42 -1.31; Si 0.10 1.59 -2.42; C -1.34 2.44 -3.26; H -1.62 1.86 -4.14; H -2.22 2.51 -2.61; H -1.05 3.46 -3.57; C 1.04 0.47 -3.59; H 1.71 1.09 -4.20; H 0.35 -0.08 -4.24; H 1.66 -0.26 -3.05; Cl -1.27 -0.40 -1.94"}], "lowest_complexes_found": [{"what": "the reactants' complex", "enthalpy_over_the_free_reactants_at_298_K_kJ_mol": {"ωB97M-V": -26.7, "PW6B95-D3(BJ)": -25.3, "PBE0-D3(BJ)": -26.0, "r²SCAN-D4": -26.6, "range": "1.4 kJ/mol, 5% of their mean size", "signs": "agree"}, "entropy_at_298_K_J_mol_K": -152.8, "parting": ["Ga–C 1.98 Å, order 1.02", "Si–Cl 2.11 Å, order 0.96"], "forming": ["Ga–Cl 2.73 Å, order 0.18", "Si–C 4.01 Å, order 0.00"], "charge_on_the_first_reactants_atoms_e": -0.18}]}], "rates": {"°C": [100, 200, 300, 400], "log10_rate_constant_cm3_per_molecule_and_s": {"ωB97M-V": [-33.6, -29.7, -27.1, -25.3], "PW6B95-D3(BJ)": [-32.9, -29.2, -26.8, -25.0], "PBE0-D3(BJ)": [-33.2, -29.4, -26.9, -25.1], "r²SCAN-D4": [-32.9, -29.2, -26.8, -25.0], "range": [0.7, 0.5, 0.3, 0.3]}, "ωB97M-V_log10_chance_per_collision": [-24.0, -20.2, -17.7, -15.9], "ωB97M-V_limited_at_300_°C_by": "a saddle", "ωB97M-V_tunnelling_factor_at_the_highest_saddle": [1.0, 1.0, 1.0, 1.0]}, "run_times": ["search over shapes, conformers and spins, with the learned potential OrbMol-v2, 4 runs (10 to 17 atoms): 19 to 30 s each on 4 vCPUs (AMD EPYC, Intel Xeon).", "ωB97X-D3(BJ) relaxations and vibrations, and single points in four functionals, in PySCF, 2 runs (10 to 13 atoms): 248 to 341 s each on 4 vCPUs (Intel Xeon).", "ωB97X-D3(BJ) relaxations and vibrations, and single points in four functionals, in PySCF, 2 runs (14 to 17 atoms): 279 to 282 s each on 8 vCPUs (AMD EPYC, Intel Xeon).", "search for a reaction's path, with the learned potential OrbMol-v2, 2 runs (27 atoms): 1,423 to 1,467 s each on 16 vCPUs (AMD EPYC).", "ωB97X-D3(BJ) saddle search and vibrations, and single points in four functionals, in PySCF (27 atoms): 3,002 s on 8 vCPUs (AMD EPYC).", "ωB97X-D3(BJ) relaxation of a complex, its vibrations, and single points in four functionals, in PySCF (27 atoms): 2,991 s on 8 vCPUs (AMD EPYC).", "CCSD(T) in a triple-zeta basis, and MP2 in that and a quadruple-zeta one, in PySCF, 2 runs (10 to 13 atoms): 296 to 567 s each on 8 vCPUs (AMD EPYC, Intel Xeon).", "CCSD(T) in a triple-zeta basis, and MP2 in that and a quadruple-zeta one, in PySCF, 2 runs (14 to 17 atoms): 504 to 1,135 s each on 16 vCPUs (AMD EPYC)."]}